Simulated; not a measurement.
{"reaction": "Zn(C2H5)2 + H → Zn(CH3CH)(C2H5) + H2", "what": "Abstraction in the gas: H takes H from C.", "about": "One reaction of two uncharged molecules in the gas. The first is a precursor for atomic layer or chemical vapour deposition, a fragment of one or the product of its earlier exchanges, and the other a co-reactant, etchant, by-product or radical that it may meet. Such reactions run where doses overlap, and are only analogues of those on a surface. The reaction was listed by rule, so the same pair may react faster in another way, and its molecules may never have been made. Each is taken as a monomer, though some, such as BH3 and many of Al's, dimerise. Formulas show which atoms are joined, and no multiple bonds.", "method": {"program": "PySCF 2.15.1, in Gaussian basis sets with density fitting. Elements beyond Kr have scalar-relativistic core potentials, and lighter ones no relativity.", "search": "The learned potential OrbMol-v2 searched each molecule's shapes, conformers and spins. It sought the path from random guesses with the bonds half made, and by drawing the free molecules together, and followed each saddle down on both sides. Isomers of one complex are taken to interconvert freely.", "structures": "The lowest few forms of each molecule and the lowest path's saddles were relaxed in ωB97X-D3(BJ), in def2-TZVP with def2-SVP on C and H. So were that path's intermediates, and the reactants' complex and the deepest one where the potential binds them by over 34 kJ/mol, in one whole spin. That functional also gave the harmonic vibrations (by finite differences), the dipoles, the Mayer bond orders and the Hirshfeld charges, whose free atoms are spherical, spin-restricted Hartree–Fock ones.", "energies": "Single points on those structures in def2-TZVPD, with no counterpoise correction. ωB97M-V is the main method, and each molecule has the spin that is lowest in it. Open shells are unrestricted, and so is a singlet saddle, pair's complex or molecule with a partly filled d shell, where ωB97X-D3(BJ) finds that lower. Those states were tested for stability only in that functional, from which the others start. The d⁰ molecules of Cr, Ru and Os were tested too, unless a doubt says otherwise, but are taken as open shells only where all four functionals prefer that by 8 kJ/mol or more, since exact exchange favours it. Other singlet molecules are restricted and untested. r²SCAN has no exact exchange, and usually puts barriers too low. Spin–orbit coupling is left out, but for the levels of free O, OH and halogen atoms, which are from separate first-order PBE0 runs in our DFT code.", "CCSD(T)": "On restricted Hartree–Fock orbitals with a frozen core, in def2-TZVPP, plus MP2's change on going to def2-QZVPP. It isn't extrapolated to a complete basis. Transition metals' outer s and p shells, and the d shells of Ga to Br and In to I, are correlated in these valence bases with no counterpoise correction, which overbinds their saddles and complexes (by up to 26 kJ/mol, or 39%, in a few tests in MP2).", "thermal_terms": "Ideal gases at 1 bar, of rigid rotors with unscaled harmonic vibrations, each in one conformer. The entropy of modes under about 100 cm⁻¹ is damped by Grimme's formula. All the methods share these terms.", "rates": "Transition-state theory from the free reactants over each saddle, with Eckart's tunnelling. That is in series with their meeting, as hard spheres 5 Å across, and with the products' parting, by detailed balance with such a meeting (or for a single product, with its falling apart at kT/h). They're forward rates, in the limit of high pressure, with any complex in a steady state. An error of 10 kJ/mol changes one eightfold at 300 °C. The shared entropies' error can be tenfold too, and isn't in the spread."}, "known_errors": ["Against measurements on small molecules, ωB97M-V missed three of our five marks. Its reaction enthalpies are off by 7 kJ/mol on average (8%) in 27 cases with no transition metal, which passed, and by 20 (24%) in 14 with one, which missed. Its 16 rates of abstraction are off threefold on average, which passed. Its 12 other rates are off twentyfold, and their changes between like cases by 106%, which missed. The worst are its only two of transition metals: Ti(NMe2)4 with NH3 is ten million times too slow, for no known reason, and Fe(CO)4 with H2, which changes spin, 20,000 times too fast. Its 20 activation energies are off by 7 kJ/mol (42%), which missed. In that order CCSD(T), which lacks that Ti case, is off by 6%, 16%, elevenfold, eightfold and 21%. Four more cases have no calculated rate. Nearly all the rates are of silanes and germanes, and none is of Mo, W, Ru, Rh or Ir, nor of an exchange between centres, a silylation, an addition to an oxo or a transfer of O.", "In 47 random cases with a rate, most of them small, a separate search from other random starts gave one over ten times higher in 1 (2%), by 300,000 times, and over ten times lower in 2.", "DFT refines only the potential's lowest saddle for a stage, unless that fails. "], "molecules": {"Zn(C2H5)2": {"spin": "singlet", "reacting_bonds": ["C–H 1.11 Å, order 0.94"], "charges_e": ["Zn +0.48", "C -0.26"], "dipole_D": 0.13, "symmetry_number": 2}, "H": {"spin": "doublet", "dipole_D": 0.0, "symmetry_number": 1}, "Zn(CH3CH)(C2H5)": {"spin": "doublet", "charges_e": ["Zn +0.45"], "dipole_D": 0.43, "symmetry_number": 1}, "H2": {"spin": "singlet", "reacting_bonds": ["H–H 0.76 Å, order 1.00"], "dipole_D": 0.0, "symmetry_number": 2}}, "reaction_enthalpy_at_298_K_kJ_mol": {"ωB97M-V": -34.9, "PW6B95-D3(BJ)": -37.5, "PBE0-D3(BJ)": -31.8, "r²SCAN-D4": -52.4, "CCSD(T)": -35.8, "range": "20.6 kJ/mol, 54% of their mean size", "signs": "agree"}, "of_which_zero_point_kJ_mol": -8.5, "reaction_entropy_at_298_K_J_mol_K": 32.9, "ωB97M-V_reaction_free_energy_at_1_bar_kJ_mol": {"100 °C": -47.2, "200 °C": -50.6, "300 °C": -54.0, "400 °C": -57.4}, "paths": [{"whole_spin": "doublet", "tries": 224, "path": "The lowest found. A lower one may exist.", "stages": [{"saddle_between": "the reactants' complex and the products' complex, by descents on the potential, whose saddle is like this one", "imaginary_mode_cm-1": "1379i", "enthalpy_over_the_free_reactants_at_298_K_kJ_mol": {"ωB97M-V": 20.7, "PW6B95-D3(BJ)": 12.0, "PBE0-D3(BJ)": 7.6, "r²SCAN-D4": -8.9, "CCSD(T)": 21.2, "range": "30.1 kJ/mol, 214% of their mean size", "signs": "differ"}, "of_which_zero_point_kJ_mol": -6.1, "entropy_at_298_K_J_mol_K": -89.5, "parting": ["C–H 1.32 Å, order 0.51"], "forming": ["H–H 0.98 Å, order 0.44"], "charge_on_the_first_reactants_atoms_e": 0.05, "spin_on_them": 0.56, "structure_Å": "Zn 0.00 0.00 0.00; C 1.54 1.17 -0.25; H 1.51 1.56 -1.28; H 1.41 2.06 0.40; C 2.90 0.52 0.02; H 3.09 -0.34 -0.64; H 2.98 0.15 1.06; H 3.74 1.22 -0.13; C -1.54 -1.17 0.21; H -1.90 -1.39 -1.04; H -2.45 -0.66 0.57; C -1.39 -2.55 0.83; H -1.19 -2.48 1.91; H -2.29 -3.17 0.71; H -0.55 -3.12 0.39; H -2.28 -1.68 -1.90"}], "lowest_complexes_found": [{"what": "the reactants' complex", "enthalpy_over_the_free_reactants_at_298_K_kJ_mol": {"ωB97M-V": -70.1, "PW6B95-D3(BJ)": -72.8, "PBE0-D3(BJ)": -68.9, "r²SCAN-D4": -89.2, "range": "20.3 kJ/mol, 27% of their mean size", "signs": "agree"}, "entropy_at_298_K_J_mol_K": -79.6, "parting": ["C–H 1.10 Å, order 0.96"], "forming": ["H–H 2.99 Å, order 0.00"], "other_bonds_between_the_two": ["Zn–H 1.55 Å, order 0.94"], "charge_on_the_first_reactants_atoms_e": 0.19, "spin_on_them": 0.98}]}], "rates": {"°C": [100, 200, 300, 400], "log10_rate_constant_cm3_per_molecule_and_s": {"ωB97M-V": [-13.4, -12.9, -12.4, -12.1], "PW6B95-D3(BJ)": [-12.3, -11.9, -11.6, -11.4], "PBE0-D3(BJ)": [-11.7, -11.5, -11.3, -11.1], "r²SCAN-D4": [-9.9, -9.9, -10.0, -10.0], "CCSD(T)": [-13.5, -12.9, -12.5, -12.1], "range": [3.6, 3.0, 2.5, 2.1]}, "ωB97M-V_log10_chance_per_collision": [-4.8, -4.2, -3.9, -3.6], "ωB97M-V_limited_at_300_°C_by": "a saddle", "ωB97M-V_tunnelling_factor_at_the_highest_saddle": [3.5, 2.2, 1.7, 1.5]}, "run_times": ["search over shapes, conformers and spins, with the learned potential OrbMol-v2, 3 runs (2 to 15 atoms): 12 to 31 s each on 4 vCPUs (AMD EPYC, Intel Xeon).", "ωB97X-D3(BJ) relaxations and vibrations, and single points in four functionals, in PySCF (15 atoms): 303 s on 8 vCPUs (AMD EPYC).", "ωB97X-D3(BJ) relaxations and vibrations, and single points in four functionals, in PySCF, 3 runs (1 to 14 atoms): 3 to 887 s each on 4 vCPUs (AMD EPYC, Intel Xeon).", "search for a reaction's path, with the learned potential OrbMol-v2, 2 runs (16 atoms): 260 to 326 s each on 16 vCPUs (AMD EPYC).", "ωB97X-D3(BJ) saddle search and vibrations, and single points in four functionals, in PySCF (16 atoms): 708 s on 8 vCPUs (AMD EPYC).", "ωB97X-D3(BJ) relaxation of a complex, its vibrations, and single points in four functionals, in PySCF (16 atoms): 714 s on 8 vCPUs (AMD EPYC).", "CCSD(T) in a triple-zeta basis, and MP2 in that and a quadruple-zeta one, in PySCF, 2 runs (14 to 16 atoms): 5,420 to 8,044 s each on 32 vCPUs (AMD EPYC).", "CCSD(T) in a triple-zeta basis, and MP2 in that and a quadruple-zeta one, in PySCF (15 atoms): 1,568 s on 16 vCPUs (AMD EPYC).", "CCSD(T) in a triple-zeta basis, and MP2 in that and a quadruple-zeta one, in PySCF, 2 runs (1 to 2 atoms): 2 to 4 s each on 4 vCPUs (AMD EPYC)."]}